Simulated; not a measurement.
{"subject": "Diffusion of S in place of W, with one W vacancy, along the (114)[1-10] symmetric tilt boundary of WSi2 (C11b)", "series": ["Vacancies, alone or with a guest, diffusing along the (114)[1-10] symmetric tilt boundary of WSi2 (C11b), in which the moving element changes", "Diffusion of S in place of W, with one W vacancy, along grain boundaries of WSi2 (C11b), in which the boundary changes"], "method": "Plane-wave PAW r²SCAN, at a cutoff of 330 eV, with no spin–orbit coupling, zero-point energy, tunnelling or entropy. The periodic cell has 144 sites and one defect, 9.1 Å from its images. Its size is fixed, as are the atoms at its second boundary, 12.0 Å away. The perfect crystal's cell has 81 sites, and meshes that are about as dense. A learned potential proposed the defect's forms and the hops between them, some of several atoms at once, within about 4.5 Å of the boundary. An optimiser of ours then relaxed on r²SCAN's forces the forms that might be lowest, and the forms and saddles of the lowest routes, aiming at 0.03 eV/Å, on 4 k-points and with a Gaussian smearing of 0.25 eV. Those runs had no spin. It passed by those of the host's hops that the potential, corrected by the case's DFT results, put about 0.3 eV or more under their route's top. Hops in which atoms pass from site to site in a ring round the cell, or that take an antisite about half its width from the rest of the defect, were left out. Each relaxed hop was traced from end to end, in steps that move no atom by more than about 1 Å, so a short one may have no points but its ends and its top. No frequencies were calculated. Each energy is a single point on 29 k-points, with a search for lower electronic states, extrapolated from a smearing of 0.15 eV. There the program solves a few k-points and interpolates to the rest, and the search's trials take a coarser mesh. The other methods are such single points on r²SCAN's deciding structures, on 29 k-points, scaled to their own volume of WSi2: PBEsol (330 eV, lengths × 0.9988) and RPBE (330 eV, lengths × 1.011). Lengths, charges and moments are r²SCAN's. A route is a chain of hops that carries S on without end, at least partly along the named direction, and its migration barrier is its highest point over that defect's lowest form. A guest and its vacancy or extra atom travel together, within about half the cell's width, so routes on which they part are left out. Of the host's atoms only W was sent from site to site, so forms and routes with antisites weren't sought, though any that turned up count. They could raise or lower the barrier. Each migration barrier counts from the lowest state in its own cell, so where the boundary binds the mover it can have a higher one than the crystal and still carry more.", "known_errors": "In random cases without a gap, a second search, twice as hard and on another potential, changed the easiest direction's value by 0.03 eV on average (2% of the mean value), and by over 0.1 eV in 4 of 32, and the other direction's by 0.02 eV on average (1% of the mean value), and by over 0.1 eV in 3 of 32. In tests, mostly of metals' grain boundaries, a new search in a cell of about twice the area changed the easiest direction's value by 0.15 eV on average (8% of the mean value), and by over 0.1 eV in 7 of 12, and the other direction's by 0.13 eV on average (6% of the mean value), and by over 0.1 eV in 3 of 11. One ordered boundary or interface at 0 K isn't a real one, which is more disordered and has many routes. ", "lab_check": "Too few measurements could be compared to pass or fail our migration barriers in conducting compounds. The mean error of r²SCAN was 1.56 eV for 3 loosely measured activation energies of guests in films of TiN (205% of their size, with all of ours too high). Such measurements disagree widely, and a film may have open gaps between its grains.", "clean_boundary": {"method": "r²SCAN", "crystal": "C11b", "disorientation_deg": 81.48, "energy_J_m2": 2.038, "excess_volume_A": 0.17, "work_of_separation_J_m2": 3.56, "roomiest_hole_radius_A": 2.04, "roomiest_hole_radius_in_the_bulk_A": 1.74, "repeat_in_coincidence_cells": 1, "found_by": "A search of 1,028 trials on interatomic potentials, ranked by the learned PET-MAD, varied the grains' slide, the boundary's number of atoms and its repeat, at the crystal's composition. r²SCAN relaxed the lowest candidates, and this is the lowest of those that ended soundly, or the simplest that ties with it. Another form lies within 3% of its energy."}, "doubts": ["At the boundary a lone W vacancy's lowest route passes through antisites in r²SCAN. Those weren't sought systematically beside the guest, so the guest's barrier may be too high, and its values don't compare with that vacancy's.", "Some of these results are doubtful; see the notes after them."], "in_the_perfect_crystal": [{"defect": "S in place of W, with one W vacancy", "searched": {"PET-MAD": {"starts": 20, "forms": 23, "paths": 232}, "r²SCAN": {"forms": 2, "paths": 1, "further_tops_looked_at": 4}}, "forms": [{"form": "A", "S": {"neighbours_A": {"Si": [2.26, 2.27, 2.27, 2.27]}, "next_atom_beyond_those_A": 2.9, "Voronoi_volume_A3": 15.6, "from_the_nearest_W_site_A": 1.14, "Bader_charge_e": -1.59}, "emptiest_W_site_before_it_was_emptied": {"neighbours_A": {"Si": [2.61, 2.61, 2.61, 2.61, 2.61, 2.61, 2.61, 2.61, 2.61, 2.61], "W": [3.21, 3.21, 3.21, 3.21]}, "next_atom_beyond_those_A": 4.14, "Voronoi_volume_A3": 13.4}, "nearest_atom_to_that_site_now_A": 2.07, "S_to_that_A": 2.07, "over_the_lowest_form_eV": {"r²SCAN": 0.0}}, {"form": "B", "S": {"neighbours_A": {"Si": [2.08, 2.27, 2.37, 2.38, 2.64]}, "next_atom_beyond_those_A": 3.01, "Voronoi_volume_A3": 13.8, "from_the_nearest_W_site_A": 0.86, "Bader_charge_e": -1.59}, "emptiest_W_site_before_it_was_emptied": {"neighbours_A": {"Si": [2.61, 2.61, 2.61, 2.61, 2.61, 2.61, 2.61, 2.61, 2.61, 2.61], "W": [3.21, 3.21, 3.21, 3.21]}, "next_atom_beyond_those_A": 4.14, "Voronoi_volume_A3": 13.4}, "nearest_atom_to_that_site_now_A": 2.4, "S_to_that_A": 4.39, "over_the_lowest_form_eV": {"r²SCAN": 0.37}}], "main_hops": [{"hop": 1, "between_forms": ["B", "A"], "atoms_that_move_A": [["W", 3.3], ["S", 2.08]], "S_at_the_top": {"neighbours_A": {"Si": [2.2, 2.22, 2.3, 2.48], "W": [2.36]}, "next_atom_beyond_those_A": 3.08, "Voronoi_volume_A3": 14.9, "Bader_charge_e": -1.5}, "top_over_its_two_ends_eV": {"r²SCAN": [5.66, 6.04]}, "top_over_the_lowest_form_eV": {"r²SCAN": 6.04}}], "lowest_route_in_any_direction": {"hops_in_a_repeat": 5, "repeat_A": 3.21, "highest_hop": 1, "migration_barrier_eV": {"r²SCAN": 6.04, "PBEsol": 5.89, "RPBE": 5.55}}}], "at_the_boundary": [{"defect": "S in place of W, with one W vacancy", "searched": {"PET-MAD": {"starts": 116, "forms": 306, "paths": 601}, "r²SCAN": {"forms": 30, "further_tops_looked_at": 2}}, "forms": [{"form": "A", "S": {"height_A": 0.01, "neighbours_A": {"Si": [2.21, 2.27, 2.36, 2.42], "W": [2.46]}, "next_atom_beyond_those_A": 2.96, "Voronoi_volume_A3": 14.7, "from_the_nearest_W_site_A": 1.43, "Bader_charge_e": -1.45}, "emptiest_W_site_before_it_was_emptied": {"height_A": 1.06, "neighbours_A": {"Si": [2.45, 2.49, 2.49, 2.58, 2.58, 2.59, 2.62, 2.62]}, "next_atom_beyond_those_A": 3.04, "Voronoi_volume_A3": 14.1}, "nearest_atom_to_that_site_now_A": 1.3, "S_to_that_A": 5.09, "host_atoms_well_off_their_sites": 3, "over_the_lowest_form_eV": {"r²SCAN": 0.0}}], "main_hops": [], "lowest_route_along_[1-10]": "None was finished.", "lowest_route_along_[22-1]": "None was finished."}], "no_result": "These searches give no migration barrier along the boundary.", "notes_on_the_results": {"doubts": ["In the perfect crystal a lone W vacancy's lowest route passes through antisites in r²SCAN. Those weren't sought systematically beside the guest, so the guest's barrier may be too high, and its values don't compare with that vacancy's."]}, "run_times": ["search for forms and paths on the learned potential PET-MAD (143 atoms): 8,635 s on 16 vCPUs (AMD EPYC).", "force constants on the learned potential PET-MAD, from which DFT's optimiser starts, 5 runs (143 atoms): 39 to 514 s each on 8 vCPUs (AMD EPYC, Intel Xeon).", "r²SCAN relaxations of forms, paths and saddles in the DFT code, 6 runs (143 atoms): 10 to 284 s each on one H100.", "search for forms and paths on the learned potential PET-MAD, 9 runs (80 to 143 atoms): 2 to 3,447 s each on 8 vCPUs (AMD EPYC, Intel Xeon).", "r²SCAN single point, with a search for lower electronic states, in the DFT code (143 atoms): 22 s on one H100.", "PBEsol stresses of the perfect crystal, for its lattice, in the DFT code (3 atoms): 22 s on 16 vCPUs (AMD EPYC).", "PBEsol single point, with a search for lower electronic states, in the DFT code (143 atoms): 16 s on one H100.", "RPBE stresses of the perfect crystal, for its lattice, in the DFT code (3 atoms): 25 s on 16 vCPUs (AMD EPYC).", "RPBE single point, with a search for lower electronic states, in the DFT code, 2 runs (143 to 144 atoms): 19 to 20 s each on one H100.", "r²SCAN single point, with a search for lower electronic states, in the DFT code (144 atoms): 21 s on one H200.", "PBEsol single point, with a search for lower electronic states, in the DFT code (144 atoms): 18 s on one H200.", "r²SCAN relaxations of forms, paths and saddles in the DFT code, 5 runs (80 atoms): 50 to 581 s each on 8 vCPUs (AMD EPYC 9755, Intel Xeon, Intel Xeon 6975P-C).", "r²SCAN single point, with a search for lower electronic states, in the DFT code, 4 runs (80 to 81 atoms): 194 to 401 s each on 8 vCPUs (AMD EPYC, AMD EPYC 9755).", "PBEsol single point, with a search for lower electronic states, in the DFT code, 3 runs (80 to 81 atoms): 87 to 137 s each on 8 vCPUs (AMD EPYC, AMD EPYC 9755, Intel Xeon 6975P-C).", "RPBE single point, with a search for lower electronic states, in the DFT code, 3 runs (80 to 81 atoms): 112 to 167 s each on 8 vCPUs (AMD EPYC, AMD EPYC 9755, Intel Xeon 6975P-C)."]}